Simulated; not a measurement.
{"formula": "La2Cu2Ga", "space_group": "Cmmm", "property": "Bader charges", "method": {"name": "r²SCAN, with Bader's analysis of the density", "program": "our DFT code", "known_error": "In our tests on over 100 crystals, our DFT code's and VASP's mean charges of an element differed by 0.01 e in the median, and by about 0.3 e at most, in perchlorates, where our DFT code's match a calculation with all the electrons."}, "notes": ["A Bader charge is not an oxidation state: in a salt it's usually smaller, and in an alloy it also counts how the atoms share the space.", "Our own script averages the atoms' charges, and gives any maximum of the density on a bond between two like atoms of a non-metal or metalloid to those atoms.", "Electrons between the atoms, as in an electride, count as an atom's unless the density has a maximum there."], "structure": {"cell": {"a": 4.31, "b": 13.993, "c": 3.749}, "sites": [["La", "4i", 0, 0.1203, 0], ["Cu", "4j", 0, 0.298, 0.5], ["Ga", "2c", 0.5, 0, 0.5]], "relaxed_in": "r²SCAN", "starting_structure": "a guess, made by putting other elements into a known structure and scaling its cell"}, "values": {"mean_charges_e": {"La": 1.29, "Cu": -0.74, "Ga": -1.09}, "mean_basin_volumes_Å3": {"La": 23.3, "Cu": 19.6, "Ga": 27.4}}, "ground_state": {"method": "r²SCAN", "program": "our DFT code", "energy_above_hull_meV_per_atom": 42, "magnetic_order": "none"}, "run_times": {"this_property": ["Our DFT code, r²SCAN single point with Bader charges (5 atoms, 792 k-points): 38 s on 4 vCPUs (Intel Xeon)."]}}